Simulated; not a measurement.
{"subject": "a clean grain boundary", "material": "MoP (WC type)", "boundary": "(22-45) twin boundary", "method": "Plane-wave PAW DFT in our DFT code, at 0 K, without vibrations or spin–orbit coupling. The cell is a periodic bicrystal of 92 atoms, with two equivalent boundaries about 12 Å apart. r²SCAN relaxed its atoms (to 0.01 eV/Å, from a shaken start in place of the program's test for saddles) and its third vector, with the other two held at r²SCAN's bulk lattice. The boundary's energy is the bicrystal's excess over the perfect crystal, on the same k-points in the plane. The work of separation is the energy to part one boundary into two faces in the same repeat, so it has no plastic work and no larger reconstruction. The faces are as the cut leaves them, and may keep part of the boundary. r²SCAN relaxed the faces on a coarser mesh, and their energy is on the bicrystal's. The values in PBEsol and RPBE are single points on r²SCAN's structures, scaled evenly to each method's own bulk volume. The bicrystal's mesh has 64 k-points, a Gaussian smearing of 0.15 eV is extrapolated to none, and the smooth cutoff's middle is 450 eV in r²SCAN, 450 eV in PBEsol and 450 eV in RPBE. The search for lower electronic states was on for these energies.", "search": "Potentials only proposed the structures. 574 trials, many with annealing, varied the grains' slide and the boundary's number of atoms, in repeats of up to 2 coincidence cells, at the crystal's own composition. Most ran on the learned potential NEP89, and the learned potential PET-MAD ranked the best. The first two searches, which were independent, ended on the same energy. r²SCAN relaxed 7 candidates, and this is the lowest that ended soundly, or the simplest within 0.003 J/m² plus 0.7% of it. The cut is the weakest that the potential found among 82 flat and wavy ones, with the two weakest compared in r²SCAN.", "lab_check": "Our energies of conducting compounds' boundaries have no lab check, as we found no usable measurement.", "our_tests": "These are of samples from all our crystals. Of 62 boundaries searched again, about three times as long and from other seeds, 4 fell by 3 to 5% in energy and no other by over 1%. In 30, grains 1.7 times as thick changed the energy by 1.3% on average (at most 6.5%), and the excess volume by 0.03 Å (10% of its mean). Relaxing 13 again, with no symmetry and the program's own tolerances and test for saddles, left 12 within 0.5%, while one grain of the other transformed. On six, VASP's r²SCAN was within 3% of our DFT code's in the work of separation, and in the energy within 4%, or 0.003 J/m² for a twin of 0.02.", "doubts": ["Its work of separation is an upper bound, as a larger repeat or a further search may find a weaker cut."], "geometry": {"relation": "The upper grain is the lower one turned by 180° about the boundary's normal.", "disorientation_deg": 95, "lower_grain's_directions": {"x": "[1-100]", "y": "[5 5 -10 -12]"}, "r²SCAN_lattice_constants_A": [3.235, 3.235, 3.181], "in_series": ["twins by 180° on planes through [1-100], at 77° (twice the plane's angle to (0001))"]}, "boundary_energy_J_m2": {"r²SCAN": 1.9, "PBEsol": 1.838, "RPBE": 1.672}, "work_of_separation_J_m2": {"r²SCAN": 2.82, "PBEsol": 3.34, "RPBE": 2.38}, "agreement": "The methods agree on the sign of the boundary's energy, and span 12% of r²SCAN's value. The methods agree on the sign of the work of separation, and span 34% of r²SCAN's value.", "r²SCAN_plain_faces": {"about": "r²SCAN relaxed the perfect crystal's slab, 14 Å thick or more and in its smallest repeat, at the flat cut on this plane that the potential found weakest. Where the grains' planes differ, it's the mean of their two slabs. The work to those faces is the work of that cleaving less the boundary's energy.", "work_of_cleaving_the_perfect_crystal_J_m2": 4.73, "work_of_separation_to_those_faces_J_m2": 2.83}, "r²SCAN_form": {"about": "A bond joins unlike atoms within 3.07 Å, so any between like atoms go uncounted. An atom is disturbed if its nearest shells, of twelve or more atoms, lie, as a root mean square, over a tenth of the shortest bond from their places in either grain. A hole's radius is the distance from its middle to the nearest nucleus. Counts are for one boundary.", "excess_volume_A3_per_A2": 0.29, "repeat_in_coincidence_cells": 1, "repeat's_area_A2": 57.7, "the_boundary's_plane_is": "no mirror or glide plane", "disturbed_atoms_per_nm2": 34.7, "net_bonds_missing_per_nm2": 6.9, "bonds_cut_in_separation_per_nm2": 19.1, "shortest_distances_A": {"bicrystal": {"Mo–Mo": 2.82, "Mo–P": 2.33, "P–P": 2.42}, "bulk": {"Mo–Mo": 3.18, "Mo–P": 2.45, "P–P": 3.18}}, "roomiest_hole's_radius_A": {"bicrystal": 2.13, "bulk": 2.03}}, "r²SCAN_sites": {"about": "The 12 most disturbed of the boundary's unlike sites, and then the bulk's.", "columns": ["element", "height_over_the_boundary_A", "in_each_repeat", "bonds", "shortest_bond_A", "mean_bond_A", "voronoi_volume_A3", "bader_charge_e"], "rows": [["Mo", -0.49, 1, 5, 2.33, 2.4, 14.5, 0.71], ["P", 0.52, 1, 5, 2.35, 2.42, 14.2, -0.66], ["Mo", 0.7, 1, 6, 2.33, 2.5, 14.5, 0.78], ["P", -0.73, 1, 6, 2.45, 2.64, 17.9, -0.86], ["P", 0.56, 1, 6, 2.43, 2.56, 15.8, -0.82], ["Mo", -0.79, 1, 6, 2.41, 2.53, 15.3, 0.79], ["P", -0.53, 1, 6, 2.41, 2.5, 14.5, -0.75], ["Mo", 0.94, 1, 5, 2.42, 2.51, 16.7, 0.78], ["P", 1.24, 1, 5, 2.33, 2.47, 16.3, -0.76], ["Mo", -1.39, 1, 5, 2.35, 2.43, 15.7, 0.75], ["Mo", 1.9, 1, 6, 2.4, 2.55, 15.6, 0.8], ["Mo", -1.76, 1, 6, 2.42, 2.49, 14.8, 0.78], ["Mo", "bulk", null, 6, 2.45, 2.45, 14.4, 0.81], ["P", "bulk", null, 6, 2.45, 2.45, 14.4, -0.81]]}, "r²SCAN_other_forms": [{"repeat_in_coincidence_cells": 2, "boundary_energy_J_m2": 1.912, "excess_volume_A3_per_A2": 0.31}, {"repeat_in_coincidence_cells": 2, "boundary_energy_J_m2": 1.957, "excess_volume_A3_per_A2": 0.33}], "r²SCAN_structure": {"about": "The relaxed bicrystal, in Cartesian Å. One boundary lies at z = 11.79, and the other at about 0.", "cell": [[5.604, 0.0, 0.0], [-2.802, 10.291, 0.0], [0.0, 0.0, 23.579]], "atoms": ["P -1.71 9.69 0.52", "P 4.00 5.13 0.56", "Mo -0.71 7.39 0.70", "Mo -0.53 2.88 0.94", "P 4.08 0.70 1.24", "Mo 2.15 8.55 1.66", "P 1.22 6.25 1.69", "Mo 2.19 4.06 1.90", "P 1.29 1.82 2.23", "Mo -0.58 9.91 2.56", "P -1.56 7.58 2.87", "Mo -0.63 5.30 3.00", "P 4.06 3.09 3.18", "Mo 5.01 0.84 3.51", "P 1.27 8.85 3.85", "Mo 2.18 6.58 4.03", "P 1.26 4.36 4.21", "Mo 2.19 2.11 4.49", "P -1.55 10.15 4.78", "Mo -0.61 7.90 5.07", "P -1.53 5.61 5.26", "Mo -0.61 3.36 5.48", "P 4.06 1.12 5.74", "Mo 2.20 9.16 6.05", "P 1.28 6.89 6.29", "Mo 2.19 4.64 6.49", "P 1.26 2.40 6.74", "Mo 2.20 0.11 7.00", "P -1.54 8.14 7.33", "Mo -0.61 5.90 7.54", "P 4.06 3.65 7.75", "Mo 5.01 1.38 7.96", "P 1.22 9.40 8.27", "Mo 2.20 7.18 8.56", "P 1.26 4.92 8.78", "Mo 2.18 2.67 8.95", "P 1.25 0.33 9.21", "Mo -0.61 8.39 9.59", "P -1.54 6.23 9.87", "Mo -0.62 3.96 10.02", "P 4.11 1.71 10.19", "Mo 2.25 9.64 10.40", "Mo 2.17 5.14 11.00", "P 1.28 7.42 11.06", "P 1.18 2.87 11.26", "Mo 2.22 0.70 11.30", "P 4.51 0.60 12.31", "P -1.20 5.16 12.35", "Mo 3.51 2.90 12.49", "Mo 3.33 7.41 12.73", "P -1.28 9.60 13.03", "Mo 0.65 1.74 13.45", "P 1.58 4.04 13.48", "Mo 0.61 6.23 13.69", "P 1.51 8.47 14.02", "Mo 3.38 0.38 14.35", "P 4.36 2.71 14.65", "Mo 3.43 4.99 14.79", "P -1.26 7.20 14.97", "Mo -2.21 9.45 15.30", "P 1.53 1.44 15.64", "Mo 0.62 3.71 15.82", "P 1.54 5.93 16.00", "Mo 0.61 8.18 16.28", "P 4.35 0.14 16.57", "Mo 3.41 2.39 16.86", "P 4.33 4.68 17.05", "Mo 3.41 6.93 17.27", "P -1.26 9.17 17.53", "Mo 0.60 1.13 17.84", "P 1.52 3.40 18.08", "Mo 0.61 5.66 18.28", "P 1.54 7.89 18.53", "Mo 0.60 10.18 18.79", "P 4.34 2.15 19.12", "Mo 3.41 4.39 19.32", "P -1.26 6.64 19.54", "Mo -2.21 8.91 19.75", "P 1.58 0.89 20.06", "Mo 0.60 3.12 20.35", "P 1.54 5.37 20.57", "Mo 0.62 7.62 20.74", "P 1.55 9.96 21.00", "Mo 3.41 1.90 21.38", "P 4.34 4.06 21.66", "Mo 3.43 6.34 21.81", "P -1.30 8.58 21.98", "Mo 0.55 0.65 22.19", "Mo 0.63 5.15 22.79", "P 1.52 2.87 22.85", "P 1.62 7.42 23.05", "Mo 0.58 9.59 23.09"]}, "notes_on_the_results": {"doubts": ["In r²SCAN, PBEsol and RPBE the cleaved cell is spin-polarised."]}, "run_times": ["search for the boundary's low forms, on the learned potential NEP89 (in LAMMPS) and the learned potential PET-MAD, 2 runs: 368 to 398 s each on 16 vCPUs (AMD EPYC, Intel Xeon).", "r²SCAN relaxation of the bulk, in our DFT code (2 atoms): 25 s on 16 vCPUs (AMD EPYC).", "r²SCAN relaxation of one form of the boundary, with single points of it and of the perfect crystal, in our DFT code, 4 runs (92 to 96 atoms): 426 to 660 s each on 16 vCPUs (AMD EPYC, Intel Xeon).", "r²SCAN relaxation of one form of the boundary, with single points of it and of the perfect crystal, in our DFT code, 2 runs (196 atoms): 429 to 2,843 s each on 32 vCPUs (AMD EPYC, Intel Xeon).", "r²SCAN relaxation of one form of the boundary, with single points of it and of the perfect crystal, in our DFT code (184 atoms): 49 s on one H100.", "r²SCAN single points of the bicrystal and the perfect crystal, in our DFT code (92 atoms): 1,662 s on 16 vCPUs (Intel Xeon).", "search for the weakest cut, on the learned potential PET-MAD (92 atoms): 85 s on 16 vCPUs (Intel Xeon).", "r²SCAN relaxation and single point of the cleaved cell, in our DFT code, 3 runs (56 to 92 atoms): 109 to 193 s each on one H100.", "PBEsol relaxation of the bulk, in our DFT code (2 atoms): 21 s on 16 vCPUs (AMD EPYC).", "PBEsol single points of the bicrystal and the perfect crystal, in our DFT code (92 atoms): 27 s on one H100.", "PBEsol single point of the cleaved cell, in our DFT code (92 atoms): 72 s on one H100.", "RPBE relaxation of the bulk, in our DFT code (2 atoms): 25 s on 16 vCPUs (AMD EPYC).", "RPBE single points of the bicrystal and the perfect crystal, in our DFT code (92 atoms): 40 s on one H100.", "RPBE single point of the cleaved cell, in our DFT code (92 atoms): 72 s on one H100.", "r²SCAN single points of the bicrystal and the perfect crystal, in our DFT code, 2 runs (196 atoms): 115 to 139 s each on one H100.", "search for the perfect crystal's weakest flat cut, on the learned potential PET-MAD (56 atoms): 27 s on 8 vCPUs (Intel Xeon)."]}